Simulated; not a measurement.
{"formula": "YZnSi", "space_group": "P6_3/mmc", "property": "plasma frequency and Fermi velocity", "method": {"name": "r²SCAN", "program": "The DFT code and BoltzTraP2 26.3.1", "known_error": "In our tests on 28 metals, its plasma frequencies missed the measured ones by 13% in the median and were mostly too high, most of all in the magnets Fe and FeSn, at 1.7 and 2.6 times the measured."}, "notes": ["BoltzTraP2 interpolated the bands from 510 irreducible k-points. The sums over the Fermi surface are at 300 K, without spin–orbit coupling. The plasma frequency is Drude's, unscreened. All electrons are taken to have one mean free path λ, which isn't calculated. Correlations that make electrons heavier are left out."], "structure": {"cell": {"a": 4.1, "c": 16.1}, "sites": [["Y", "2a", 0, 0, 0], ["Y", "2b", 0, 0, 0.25], ["Zn", "4f", "1/3", "2/3", 0.1327], ["Si", "4f", "1/3", "2/3", 0.6206]], "relaxed_in": "r²SCAN", "starting_structure": "a guess, made by putting other elements into another crystal's structure, and relaxing or resizing it with learned potentials"}, "values": {"plasma_frequency_eV": 3.66, "rms_fermi_velocity_1e5_m_per_s": 5.07, "resistivity_times_mean_free_path_1e-16_ohm_m2": 19.5, "lowest_plasma_frequency_eV": 2.61, "highest_plasma_frequency_eV": 4.09, "resistivity_times_mean_free_path_along_best_axis_1e-16_ohm_m2": 15.9, "resistivity_times_mean_free_path_along_worst_axis_1e-16_ohm_m2": 36.2}, "ground_state": {"method": "r²SCAN", "program": "dft", "energy_above_hull_meV_per_atom": 0, "magnetic_order": "none"}, "notes_on_the_results": {"notes": ["The plasma frequency is 4.09 eV in the ab plane and 2.61 along c, with a root mean square of 3.66. On their own k-mesh, these sums have 0.39 states per eV and atom at the Fermi level.", "The resistivity times λ is 15.9 × 10⁻¹⁶ Ω m² in the ab plane and 36.2 along c, with a harmonic mean of 19.5."]}, "run_times": {"this_property": ["r²SCAN single point with band energies (12 atoms, 300 k-points, bands at 32 k-points): 14 s on 4 vCPUs (AMD EPYC).", "r²SCAN single point with band energies, 6 runs (12 atoms, 300 k-points): from 9 s (bands at 90 k-points) to 17 s (bands at 510 k-points) on 16 vCPUs (AMD EPYC), summing to 78 s.", "BoltzTraP2, band interpolation and Boltzmann transport, 4 runs (12 atoms, 8 bands): from 6 s (32 irreducible k-points) to 9 s (510 irreducible k-points) on 4 vCPUs (AMD EPYC), summing to 29 s.", "Together these used 24 vCPU-minutes."]}}